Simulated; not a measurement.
{"formula": "BaSrCu3CmO7", "space_group": "Pmm2", "property": "Bader charges", "method": {"name": "r²SCAN+U (U = 3 eV on Cu), with Bader's analysis of the density", "program": "our DFT code", "known_error": "In our tests on over 100 crystals, our DFT code's and VASP's mean charges of an element differed by 0.01 e in the median, and by about 0.3 e at most, in perchlorates, where our DFT code's match a calculation with all the electrons."}, "notes": ["Sites are numbered by element in the order of the structure's list, and are given only where an element's atoms differ by 0.05 e or more.", "A Bader charge is not an oxidation state: in a salt it's usually smaller, and in an alloy it also counts how the atoms share the space.", "Our own script averages the atoms' charges, and gives any maximum of the density on a bond between two like atoms of a non-metal or metalloid to those atoms.", "Electrons between the atoms, as in an electride, count as an atom's unless the density has a maximum there.", "The values leave out spin–orbit coupling.", "The remaining notes are on the crystal's structure and ground state.", "Nearly all the compounds of Cm from which the hull is built are copies of like elements' compounds, so a missing competing phase is likelier than usual.", "r²SCAN+U can choose the wrong magnetic order, or give one to a crystal that really has none."], "caution": "The crystal's structure or ground state is in some doubt; see the notes after the results.", "structure": {"cell": {"a": 3.795, "b": 3.903, "c": 11.594}, "sites": [["Ba", "1a", 0, 0, 0], ["Sr", "1a", 0, 0, 0.3567], ["Cu", "1d", 0.5, 0.5, 0.1811], ["Cu", "1d", 0.5, 0.5, 0.522], ["Cu", "1d", 0.5, 0.5, 0.8265], ["Cm", "1a", 0, 0, 0.6736], ["O", "1b", 0, 0.5, 0.5479], ["O", "1b", 0, 0.5, 0.7994], ["O", "1c", 0.5, 0, 0.188], ["O", "1c", 0.5, 0, 0.5447], ["O", "1c", 0.5, 0, 0.8008], ["O", "1d", 0.5, 0.5, 0.0211], ["O", "1d", 0.5, 0.5, 0.3395]], "relaxed_in": "r²SCAN+U (U = 3 eV on Cu)", "starting_structure": "a guess, made by putting other elements into another crystal's structure, with its cell estimated from like compounds, by learned potentials and a fit to DFT's volumes"}, "values": {"mean_charges_e": {"Ba": 1.56, "Sr": 1.63, "Cu": 1.1, "Cm": 2.18, "O": -1.24}, "charges_of_unlike_sites_e": {"Cu1": 1.01, "Cu2": 1.15, "Cu3": 1.13, "O1": -1.25, "O2": -1.24, "O3": -1.16, "O4": -1.25, "O5": -1.24, "O6": -1.26, "O7": -1.26}, "mean_basin_volumes_Å3": {"Ba": 22.0, "Sr": 16.9, "Cu": 10.4, "Cm": 15.4, "O": 12.3}}, "ground_state": {"method": "r²SCAN+U", "program": "our DFT code", "energy_above_hull_meV_per_atom": 37, "magnetic_order": "antiferromagnetic"}, "notes_on_the_results": {"notes": ["The remaining notes are on the crystal's structure and ground state.", "Two compounds that might be among its lowest competing phases, Ba₈Sr₂Cu₁₅Cm₅O₃₅ (structure by analogy, space group Pmm2, with 65 atoms in its primitive cell) and Ba₅Sr₂Cu₅Cm₈O₂₅ (structure by analogy, space group Pbam, with 90 atoms in its primitive cell), went uncalculated, so the energy above the hull may be too low.", "The crystal comes out as a metal with its U, which suits insulators: a U favours moments, and an order of charges or orbitals that would open a gap can be missed."]}, "run_times": {"this_property": ["Our DFT code, r²SCAN+U single point with Bader charges (26 atoms, 270 k-points, spin-polarised): 3.9 min on 16 vCPUs (Intel Xeon)."]}}